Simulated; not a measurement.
{"series": "Selective deposition: HfCl₄ [hafnium tetrachloride] on a layer of each inhibitor on bare cubic TaN(100), distorted", "what_changes": "the inhibitor", "about": "These values are gathered from the members' own records, and the series may have further members that aren't given here. A pair of members is compared in the methods that have both. The methods disagree on it if two put it in opposite orders, each by more than any stated margin, and it's otherwise too close to tell if one is within that margin. Signs are counted likewise. A percentage is null where the mean size is within the margin. Agreement between methods doesn't show that they're right.", "quantities": [{"quantity": "the whole precursor's adsorption energy on the full layer, in eV", "methods_and_checks": ["Plane-wave PAW DFT on slabs in the DFT code. Learned potentials proposed the structures, r²SCAN+rVV10 converged them, and any other method is a single point on those. Energies have no zero-point terms. Each member has the fastest of its searched reactions, by transition-state theory at 250 °C and 10 Pa, so the sort can change along the series. A product can fall back until its by-product leaves, or until a further step uses it up, which is assumed to take a second. An H atom that splits off an arriving molecule on a metal is assumed not to return. The layer is one packing in a small periodic cell, on an ideal slab, and a missing molecule repeats in every cell. A real layer has a range of gaps, and boundaries and dirt, and can spread aside to make room. A co-reactant can also change it, as by hydrolysing a silane's remaining ligands. So these numbers don't say whether a real film grows. No barrier in a layer has been checked against a measurement. Forty cases on layers were searched again, from another seed and with twice the effort. In r²SCAN+rVV10, 76 bound states moved by 0.06 eV on average (5% of the binding), and three were lower by 0.2 to 0.9 eV. 126 reactions' tops moved by 0.15 eV (13% of their mean distance from the gas's level): 12 were lower by 0.2 to 1.3 eV, and 14 higher by 0.2 to 1.0. So the fastest rate at 250 °C moved over a hundredfold on 17 of 75 faces. Both searches share their potentials and their rules for sites, and can miss the same path. These are calculated steps on ideal slabs, and no forecast of whether or where a film grows, even where the methods agree. A rule that we built on such steps called 22 of 50 published cases of selective deposition rightly (44%), where always saying “no selectivity” gets 25. Our TaN(100) has only three planes, which may be too few. "], "members": [{"member": "BuSH [butanethiol]", "r²SCAN+rVV10": -0.33, "rev-vdW-DF2": -0.27, "optB88-vdW": -0.42}, {"member": "hexyne [3-hexyne]", "r²SCAN+rVV10": -0.5, "rev-vdW-DF2": -0.42, "optB88-vdW": -0.6}, {"member": "pyridine", "r²SCAN+rVV10": -0.36, "rev-vdW-DF2": -0.34, "optB88-vdW": -0.49}]}, {"quantity": "the energy of the fastest reaction's top on the full layer, from the reactants, in eV"}, {"quantity": "the whole precursor's adsorption energy on the layer with one molecule missing, in eV", "methods_and_checks": ["Plane-wave PAW DFT on slabs in the DFT code. Learned potentials proposed the structures, r²SCAN+rVV10 converged them, and any other method is a single point on those. Energies have no zero-point terms. Each member has the fastest of its searched reactions, by transition-state theory at 250 °C and 10 Pa, so the sort can change along the series. A product can fall back until its by-product leaves, or until a further step uses it up, which is assumed to take a second. An H atom that splits off an arriving molecule on a metal is assumed not to return. The layer is one packing in a small periodic cell, on an ideal slab, and a missing molecule repeats in every cell. A real layer has a range of gaps, and boundaries and dirt, and can spread aside to make room. A co-reactant can also change it, as by hydrolysing a silane's remaining ligands. So these numbers don't say whether a real film grows. No barrier in a layer has been checked against a measurement. Forty cases on layers were searched again, from another seed and with twice the effort. In r²SCAN+rVV10, 76 bound states moved by 0.06 eV on average (5% of the binding), and three were lower by 0.2 to 0.9 eV. 126 reactions' tops moved by 0.15 eV (13% of their mean distance from the gas's level): 12 were lower by 0.2 to 1.3 eV, and 14 higher by 0.2 to 1.0. So the fastest rate at 250 °C moved over a hundredfold on 17 of 75 faces. Both searches share their potentials and their rules for sites, and can miss the same path. These are calculated steps on ideal slabs, and no forecast of whether or where a film grows, even where the methods agree. A rule that we built on such steps called 22 of 50 published cases of selective deposition rightly (44%), where always saying “no selectivity” gets 25. Our TaN(100) has only three planes, which may be too few. "], "members": [{"member": "BuSH [butanethiol]", "r²SCAN+rVV10": -0.43, "rev-vdW-DF2": -0.38, "optB88-vdW": -0.57}, {"member": "hexyne [3-hexyne]", "note": "It binds more strongly beyond a barrier to its entry.", "r²SCAN+rVV10": -1.23, "rev-vdW-DF2": -0.96, "optB88-vdW": -1.15}, {"member": "pyridine", "r²SCAN+rVV10": -2.2, "rev-vdW-DF2": -1.75, "optB88-vdW": -1.96}]}, {"quantity": "the energy of the fastest reaction's top on the layer with one molecule missing, from the reactants, in eV"}]}